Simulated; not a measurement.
{"reaction": "SiH2I2 + SiH2Cl2 → SiHClI2 + SiH3Cl", "what": "Exchange of ligands in the gas: H on Si changes places with Cl on the Si of SiH2Cl2.", "about": "One reaction of two uncharged molecules in the gas. The first is a precursor for atomic layer or chemical vapour deposition, a fragment of one or the product of its earlier exchanges, and the other a co-reactant, etchant, by-product or radical that it may meet. Such reactions run where doses overlap, and are only analogues of those on a surface. The reaction was listed by rule, so the same pair may react faster in another way, and its molecules may never have been made. Each is taken as a monomer, though some, such as BH3 and many of Al's, dimerise. Formulas show which atoms are joined, and no multiple bonds.", "method": {"program": "PySCF 2.15.1, in Gaussian basis sets with density fitting. Elements beyond Kr have scalar-relativistic core potentials, and lighter ones no relativity.", "search": "The learned potential OrbMol-v2 searched each molecule's shapes, conformers and spins. It sought the path from random guesses with the bonds half made, and by drawing the free molecules together, and followed each saddle down on both sides. Isomers of one complex are taken to interconvert freely.", "structures": "The lowest few forms of each molecule and the lowest path's saddles were relaxed in ωB97X-D3(BJ), in def2-TZVP with def2-SVP on C and H. So were that path's intermediates, and the reactants' complex and the deepest one where the potential binds them by over 34 kJ/mol, in one whole spin. That functional also gave the harmonic vibrations (by finite differences), the dipoles, the Mayer bond orders and the Hirshfeld charges, whose free atoms are spherical, spin-restricted Hartree–Fock ones.", "energies": "Single points on those structures in def2-TZVPD, with no counterpoise correction. ωB97M-V is the main method, and each molecule has the spin that is lowest in it. Open shells are unrestricted, and so is a singlet saddle, pair's complex or molecule with a partly filled d shell, where ωB97X-D3(BJ) finds that lower. Those states were tested for stability only in that functional, from which the others start. The d⁰ molecules of Cr, Ru and Os were tested too, unless a doubt says otherwise, but are taken as open shells only where all four functionals prefer that by 8 kJ/mol or more, since exact exchange favours it. Other singlet molecules are restricted and untested. r²SCAN has no exact exchange, and usually puts barriers too low. Spin–orbit coupling is left out, but for the levels of free O, OH and halogen atoms, which are from separate first-order PBE0 runs in our DFT code.", "CCSD(T)": "On restricted Hartree–Fock orbitals with a frozen core, in def2-TZVPP, plus MP2's change on going to def2-QZVPP. It isn't extrapolated to a complete basis. Transition metals' outer s and p shells, and the d shells of Ga to Br and In to I, are correlated in these valence bases with no counterpoise correction, which overbinds their saddles and complexes (by up to 26 kJ/mol, or 39%, in a few tests in MP2).", "thermal_terms": "Ideal gases at 1 bar, of rigid rotors with unscaled harmonic vibrations, each in one conformer. The entropy of modes under about 100 cm⁻¹ is damped by Grimme's formula. All the methods share these terms.", "rates": "Transition-state theory from the free reactants over each saddle, with Eckart's tunnelling. That is in series with their meeting, as hard spheres 5 Å across, and with the products' parting, by detailed balance with such a meeting (or for a single product, with its falling apart at kT/h). They're forward rates, in the limit of high pressure, with any complex in a steady state. An error of 10 kJ/mol changes one eightfold at 300 °C. The shared entropies' error can be tenfold too, and isn't in the spread."}, "known_errors": ["Against measurements on small molecules, ωB97M-V missed three of our five marks. Its reaction enthalpies are off by 7 kJ/mol on average (8%) in 27 cases with no transition metal, which passed, and by 20 (24%) in 14 with one, which missed. Its 16 rates of abstraction are off threefold on average, which passed. Its 12 other rates are off twentyfold, and their changes between like cases by 106%, which missed. The worst are its only two of transition metals: Ti(NMe2)4 with NH3 is ten million times too slow, for no known reason, and Fe(CO)4 with H2, which changes spin, 20,000 times too fast. Its 20 activation energies are off by 7 kJ/mol (42%), which missed. In that order CCSD(T), which lacks that Ti case, is off by 6%, 16%, elevenfold, eightfold and 21%. Four more cases have no calculated rate. Nearly all the rates are of silanes and germanes, and none is of Mo, W, Ru, Rh or Ir, nor of an exchange between centres, a silylation, an addition to an oxo or a transfer of O.", "In 47 random cases with a rate, most of them small, a separate search from other random starts gave one over ten times higher in 1 (2%), by 300,000 times, and over ten times lower in 2.", "DFT refines only the potential's lowest saddle for a stage, unless that fails. "], "molecules": {"SiH2I2": {"spin": "singlet", "reacting_bonds": ["Si–H 1.48 Å, order 0.94"], "charges_e": ["Si +0.24"], "dipole_D": 0.84, "symmetry_number": 2}, "SiH2Cl2": {"spin": "singlet", "reacting_bonds": ["Si–Cl 2.04 Å, order 1.18"], "charges_e": ["Si +0.35"], "dipole_D": 1.23, "symmetry_number": 2}, "SiHClI2": {"spin": "singlet", "reacting_bonds": ["Si–Cl 2.03 Å, order 1.21"], "charges_e": ["Si +0.25"], "dipole_D": 0.63, "symmetry_number": 1}, "SiH3Cl": {"spin": "singlet", "reacting_bonds": ["Si–H 1.48 Å, order 0.95"], "charges_e": ["Si +0.34"], "dipole_D": 1.34, "symmetry_number": 3}}, "reaction_enthalpy_at_298_K_kJ_mol": {"ωB97M-V": 5.9, "PW6B95-D3(BJ)": 5.1, "PBE0-D3(BJ)": 5.7, "r²SCAN-D4": 6.2, "CCSD(T)": 5.8, "range": "1.1 kJ/mol, of values near zero", "signs": "agree"}, "of_which_zero_point_kJ_mol": -1.7, "reaction_entropy_at_298_K_J_mol_K": 0.2, "ωB97M-V_reaction_free_energy_at_1_bar_kJ_mol": {"100 °C": 5.9, "200 °C": 6.0, "300 °C": 6.1, "400 °C": 6.3}, "paths": [{"whole_spin": "singlet", "tries": 192, "path": "The lowest found. A lower one may exist.", "stages": [{"saddle_between": "the reactants' complex and the products' complex, by descents in DFT", "imaginary_mode_cm-1": "146i", "enthalpy_over_the_free_reactants_at_298_K_kJ_mol": {"ωB97M-V": 170.8, "PW6B95-D3(BJ)": 155.0, "PBE0-D3(BJ)": 152.0, "r²SCAN-D4": 159.5, "CCSD(T)": 177.7, "range": "25.7 kJ/mol, 16% of their mean size", "signs": "agree"}, "of_which_zero_point_kJ_mol": 2.5, "entropy_at_298_K_J_mol_K": -166.3, "parting": ["Si–H 1.58 Å, order 0.50", "Si–Cl 2.37 Å, order 0.60"], "forming": ["Si–Cl 2.46 Å, order 0.54", "Si–H 1.63 Å, order 0.42"], "other_bonds_between_the_two": ["Si–Si 2.87 Å, order 0.20"], "charge_on_the_first_reactants_atoms_e": 0.07, "structure_Å": "I 0.00 0.00 0.00; Si 0.07 0.08 -2.39; H -1.36 0.39 -2.99; H 1.14 -0.58 -3.13; I 0.52 2.43 -2.91; Cl -1.02 -2.11 -2.60; Si -2.73 -0.48 -2.75; H -3.11 -0.82 -1.37; H -3.22 -1.16 -3.95; Cl -3.60 1.41 -2.96"}]}], "rates": {"°C": [100, 200, 300, 400], "log10_rate_constant_cm3_per_molecule_and_s": {"ωB97M-V": [-39.1, -34.0, -30.6, -28.2], "PW6B95-D3(BJ)": [-36.9, -32.2, -29.2, -27.0], "PBE0-D3(BJ)": [-36.5, -31.9, -28.9, -26.8], "r²SCAN-D4": [-37.5, -32.7, -29.6, -27.3], "CCSD(T)": [-40.1, -34.7, -31.2, -28.8], "range": [3.6, 2.8, 2.3, 2.0]}, "ωB97M-V_log10_chance_per_collision": [-29.5, -24.4, -21.1, -18.8], "ωB97M-V_limited_at_300_°C_by": "a saddle", "ωB97M-V_tunnelling_factor_at_the_highest_saddle": [1.0, 1.0, 1.0, 1.0]}, "run_times": ["search over shapes, conformers and spins, with the learned potential OrbMol-v2, 4 runs (5 atoms): 12 to 21 s each on 4 vCPUs (AMD EPYC, Intel Xeon).", "ωB97X-D3(BJ) relaxations and vibrations, and single points in four functionals, in PySCF, 3 runs (5 atoms): 37 to 118 s each on 4 vCPUs (AMD EPYC).", "ωB97X-D3(BJ) relaxations and vibrations, and single points in four functionals, in PySCF (5 atoms): 156 s on 8 vCPUs (Intel Xeon).", "search for a reaction's path, with the learned potential OrbMol-v2, 2 runs (10 atoms): 208 to 536 s each on 16 vCPUs (AMD EPYC).", "ωB97X-D3(BJ) saddle search and vibrations, and single points in four functionals, in PySCF (10 atoms): 1,980 s on 8 vCPUs (AMD EPYC).", "CCSD(T) in a triple-zeta basis, and MP2 in that and a quadruple-zeta one, in PySCF (10 atoms): 1,823 s on 16 vCPUs (AMD EPYC).", "CCSD(T) in a triple-zeta basis, and MP2 in that and a quadruple-zeta one, in PySCF, 2 runs (5 atoms): 122 to 281 s each on 8 vCPUs (AMD EPYC).", "CCSD(T) in a triple-zeta basis, and MP2 in that and a quadruple-zeta one, in PySCF, 2 runs (5 atoms): 24 to 63 s each on 4 vCPUs (AMD EPYC)."]}